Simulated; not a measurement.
{"series": "Competing phases: a (111) superlattice of perovskite BaTiO₃ and BaZrO₃, stress-free", "what_changes": "the number of planes of each", "about": "These values are gathered from the members' own records, and the series may have further members that aren't given here. A pair of members is compared in the methods that have both. The methods disagree on it if two put it in opposite orders, each by more than any stated margin, and it's otherwise too close to tell if one is within that margin. Signs are counted likewise. A percentage is null where the mean size is within the margin. Agreement between methods doesn't show that they're right.", "quantities": [{"quantity": "its energy over the compounds into which it could split, in meV per formula unit", "methods_and_checks": ["DFT in VASP at 0 K, in small ordered cells, from structures that the learned potential PET-MAD proposed. Each functional has its own relaxations, but for HSE06, which is on the r²SCAN+rVV10 structures. For such cells it has no check against measurements."], "members": [{"member": "3 and 1", "r²SCAN+rVV10": 17.4, "PBEsol": 17.5, "LDA": 12.1, "HSE06": 24.1}, {"member": "1 and 1", "r²SCAN+rVV10": -7.9, "PBEsol": -3.2, "LDA": -11.6, "HSE06": 0.2}, {"member": "2 and 2", "r²SCAN+rVV10": 33.6, "PBEsol": 34.3, "LDA": 30.2, "HSE06": 44.5}], "agreement": {"margin": 1.5, "all methods": {"on_each_member's_sign": {"agree": 2, "disagree": 0, "too_close_to_tell": 1}, "on_each_pair's_order": {"agree": 3, "disagree": 0}}, "PBEsol against r²SCAN+rVV10": {"on_each_member's_sign": {"agree": 3, "disagree": 0}, "on_each_pair's_order": {"agree": 3, "disagree": 0}, "mean_difference": 1.83, "mean_absolute_difference_as_percent_of_the_mean_size": 9.3, "mean_absolute_difference_in_changes_between_members_as_percent_of_their_mean_size": 11.1}, "LDA against r²SCAN+rVV10": {"on_each_member's_sign": {"agree": 3, "disagree": 0}, "on_each_pair's_order": {"agree": 3, "disagree": 0}, "mean_difference": -4.13, "mean_absolute_difference_as_percent_of_the_mean_size": 21.1, "mean_absolute_difference_in_changes_between_members_as_percent_of_their_mean_size": 4.6}, "HSE06 against r²SCAN+rVV10": {"on_each_member's_sign": {"agree": 2, "disagree": 0, "too_close_to_tell": 1}, "on_each_pair's_order": {"agree": 3, "disagree": 0}, "mean_difference": 8.57, "mean_absolute_difference_as_percent_of_the_mean_size": 43.6, "mean_absolute_difference_in_changes_between_members_as_percent_of_their_mean_size": 10.1}}}]}